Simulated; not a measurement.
{"formula": "MnAlCm3S7", "space_group": "P6_3", "property": "magnetic ground state among collinear orders", "method": {"name": "r²SCAN", "program": "dft", "known_error": "On compounds of Ce, Yb and the actinides in our tests, it told rightly whether a magnet has a net moment or is an antiferromagnet in 29 of 41, and gave moments to 30 of 43 that have no magnetic order."}, "notes": ["The moments are spins alone, and a site's is that within a sphere whose radius is about 0.4 of its atom's shortest bond.", "The values with spin–orbit coupling rest on a further run, with no atom moved and the spins started along c. All the others leave it out.", "Nearly all the compounds of Cm from which the hull is built are copies of like elements' compounds, so a missing competing phase is likelier than usual."], "caution": "Some of these results are doubtful; see the notes after them.", "structure": {"cell": {"a": 9.846, "c": 6.174}, "sites": [["Mn", "2a", 0, 0, 0], ["Al", "2b", "1/3", "2/3", 0.108], ["Cm", "6c", 0.1508, 0.3785, 0.6855], ["S", "2b", "1/3", "2/3", 0.4693], ["S", "6c", 0.0949, 0.5732, 0.9577], ["S", "6c", 0.1, 0.2392, 0.2637]], "relaxed_in": "r²SCAN", "starting_structure": "a guess, made by putting other elements into another crystal's structure, with its cell estimated from like compounds, by learned potentials and a fit to DFT's volumes"}, "values": {"magnetic_order": "antiferromagnetic", "kind_of_order_is_decided_in_this_method": true, "net_moment_μB_per_formula_unit": 0.0, "site_moments_μB": {"Mn": [4.2, -4.2], "Cm": [6.71, -6.71]}, "with_spin_orbit": {"sizes_of_spin_moments_μB": {"Mn": 4.19, "Cm": 6.54}}, "without_it_on_the_same_k_points": {"sizes_of_spin_moments_μB": {"Mn": 4.2, "Cm": 6.71}}, "list_of_orders": [{"order": "the ground state's order (spins opposed in all of the Mn–Mn pairs at 3.10 Å, all of the Cm–Mn pairs at 3.47 Å, 2/3 of the Cm–Cm pairs at 4.31 Å, none of the Cm–Mn pairs at 5.37 Å, 1/3 of the Cm–Cm pairs at 5.58 Å and none at 5.65 Å)", "energy_meV_per_magnetic_atom": -42}, {"order": "spins opposed in all of the Mn–Mn pairs at 3.10 Å, all of the Cm–Mn pairs at 3.47 Å, none of the Cm–Cm pairs at 4.31 Å, none of the Cm–Mn pairs at 5.37 Å, all of the Cm–Cm pairs at 5.58 Å and none at 5.65 Å", "energy_meV_per_magnetic_atom": -41}, {"order": "spins opposed in all of the Mn–Mn pairs at 3.10 Å, 5/6 of the Cm–Mn pairs at 3.47 Å, 1/3 of the Cm–Cm pairs at 4.31 Å, 1/6 of the Cm–Mn pairs at 5.37 Å, 2/3 of the Cm–Cm pairs at 5.58 Å and 1/3 at 5.65 Å", "energy_meV_per_magnetic_atom": -39}, {"order": "Cm opposed to Mn (spins opposed in none of the Mn–Mn pairs at 3.10 Å, all of the Cm–Mn pairs at 3.47 Å, none of the Cm–Cm pairs at 4.31 Å, all of the Cm–Mn pairs at 5.37 Å, none of the Cm–Cm pairs at 5.58 Å and none at 5.65 Å)", "energy_meV_per_magnetic_atom": -26}, {"order": "parallel spins", "energy_meV_per_magnetic_atom": 0}]}, "ground_state": {"method": "r²SCAN", "program": "dft", "energy_above_hull_meV_per_atom": 0}, "notes_on_the_results": {"notes": ["By their coarse meshes of k-points, the list's energies can be several meV off.", "Spins are opposed in all of the Mn–Mn pairs at 3.09 Å and in all of the Cm–Mn pairs at 3.45 Å. The pairs that S bridges at over 140° are Cm–S–Mn at 5.34 Å (153°), all parallel; Cm–S–Cm at 5.58 Å (146°), 1/3 opposed; and Cm–S–Cm at 5.63 Å (154°), all parallel.", "This is the lowest state found from 32 collinear starts. The list's distances and energies, per Mn or Cm atom, are from rougher runs with fewer k-points, on the structure relaxed from parallel spins. With the two compared states relaxed and with the full k-points, this state lies 44 meV per Mn or Cm atom below parallel spins. The list leaves out further states, from −39 up.", "Without a U, the gap in r²SCAN of a compound with moments on an open d shell can be several times too narrow."]}}